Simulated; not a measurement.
{"formula": "Ra3CaSn2O6", "space_group": "P-3m1", "property": "Bader charges", "method": {"name": "r²SCAN, with Bader's analysis of the density", "program": "our DFT code", "known_error": "In our tests on over 100 crystals, our DFT code's and VASP's mean charges of an element differed by 0.01 e in the median, and by about 0.3 e at most, in perchlorates, where our DFT code's match a calculation with all the electrons."}, "notes": ["A Bader charge is not an oxidation state: in a salt it's usually smaller, and in an alloy it also counts how the atoms share the space.", "Our own script averages the atoms' charges, and gives any maximum of the density on a bond between two like atoms of a non-metal or metalloid to those atoms.", "The values leave out spin–orbit coupling.", "The remaining notes are on the crystal's structure and ground state.", "Nearly all the compounds of Ra from which the hull is built are copies of like elements' compounds, so a missing competing phase is likelier than usual.", "The gap in r²SCAN is typically 20 to 30% too narrow, by our tests."], "structure": {"cell": {"a": 6.192, "c": 7.288}, "sites": [["Ra", "1a", 0, 0, 0], ["Ra", "2d", "1/3", "2/3", 0.3689], ["Ca", "1b", 0, 0, 0.5], ["Sn", "2d", "1/3", "2/3", 0.8415], ["O", "6i", 0.1731, 0.8269, 0.6925]], "relaxed_in": "r²SCAN", "starting_structure": "a guess, made by putting other elements into another crystal's structure, with its cell estimated from like compounds, by learned potentials and a fit to DFT's volumes"}, "values": {"mean_charges_e": {"Ra": 1.56, "Ca": 1.57, "Sn": 1.14, "O": -1.42}, "mean_basin_volumes_Å3": {"Ra": 28.5, "Ca": 11.2, "Sn": 25.7, "O": 15.7}}, "ground_state": {"method": "r²SCAN", "program": "our DFT code", "energy_above_hull_meV_per_atom": 0, "magnetic_order": "none"}, "run_times": {"this_property": ["Our DFT code, r²SCAN single point with Bader charges (12 atoms, 144 k-points): 12 s on 4 vCPUs (Intel Xeon)."]}}